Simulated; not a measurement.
{"film": "amorphous In–Ga oxide (In:Ga = 3:1)", "defect": "one F in place of an O", "series": "F atoms in place of O in amorphous In–Ga oxide (In:Ga = 3:1), from site to site", "method": "Plane-wave PAW DFT in our DFT code, at the one k-point (¼, ¼, ¼) and at the film's own fixed lattice. r²SCAN found the structures, with the middle of a smooth cutoff at 330 eV in the searches and then at 540 eV. HSE06, DD-PBE0 and HISS are single points at those structures, at 510 eV. DD-PBE0 has 1/ε∞ = 0.255 of exact exchange, by the film's calculated ε∞, and HISS is a double range-separated hybrid. An even number of electrons was relaxed without spin, and then tested for a lower magnetic state in r²SCAN, but not in the hybrids. \"HSE06, relaxed\" is no single point, but has each structure converged again in HSE06. At each charge DFT relaxed starting structures about the site. Where a first round of those gave a form of the wanted sort, with an even number of electrons, a learned potential proposed more. The lowest form of that sort was taken, which needn't be the lowest in the cell. Where hops were searched, it then settled, step by step, into any lower minimum that it reaches with its charge kept, either over less than 0.2 eV or, if that minimum is no hop away, by a way no higher than its lowest hop. The film wasn't annealed about it. At +1 it's the ion F⁻ at the chosen O's site, or within 2.5 Å of it. At −1, r²SCAN searched for a form that traps two further electrons on metals, of which one lies within 4.2 Å of that site or of the ion. Where there is none, or the level (+1/−1) lies over the conduction edge, it's a shallow donor as far as this search shows, and any such trap is at most metastable. Its starts had the ion at or beside its site, so that form and level are for an ion that has had no time to diffuse away. Parting into a neutral vacancy and a distant ion is often lower, and is estimated apart, where both were calculated. That adds the vacancy's formation energy to that of the added ion that is its cell's lowest in r²SCAN, with no interaction or barrier. Charge 0 wasn't searched, since all three traps of one electron that we tested gave it to the band in a larger cell. A hop moves the defect by over 1.5 Å, or changes which anions are bonded to each other. It keeps its charge all the way, and in r²SCAN has a barrier back of at least 0.15 eV. Ways on which the charge leaves for a band weren't aimed at, and don't count. A move of under 2.5 Å counts only if the ion both loses a metal and gains one. Changing places with an O was hardly searched. A hop may only cross the void that it's in, and leaving that can take several times as much, so the lowest doesn't show how mobile it is. Its hops were aimed at places between the film's atoms. Most leave its own site vacant, though an O may move in. Those by way of a second vacancy, which may be far lower, weren't searched. A hop's barrier is r²SCAN's highest saddle over the start, with no zero-point energy or correction for images. Where it has several, those within 0.1 eV of that one were tested too, and some lower ones, as where its prefactor is large. Its rate adds the waiting time over any of them that lengthens the wait by a quarter or more in some method. An untested one may still be the slowest. A rate is along that one way, and counts no time in any minimum but the start. A hop's end may fall further. A single hop may be undone, so these aren't the activation energies of diffusion. Climbing-image nudged elastic bands (NEBs) ran towards the likeliest neighbouring minima. A saddle was sought at each hump, and any that converged was relaxed down both sides, until saddles, or NEBs with no hump, joined the two ends, or a few rounds had run. The lowest hops found are given, with each sort of end in turn. Rates are from harmonic transition-state theory with quantum modes and no thermal expansion, times Skodje and Truhlar's tunnelling factor for a parabolic barrier. A prefactor is one saddle's rate divided by exp(−barrier/kT), so it includes the zero-point energy, which the barrier leaves out. Every method's rate has r²SCAN's prefactor, in which any other mode within 15 cm⁻¹ of zero counts as 15. The modes are the whole cell's, at the lower cutoff. Structures and charges are r²SCAN's. A way that was still unjoined after a few rounds of NEBs was dropped, unless those put it under every joined hop, in which case more were run. In, Ga and Zn count as bonded to O, F or N within 2.65, 2.35 and 2.5 Å, and to Cl within 0.35 more. Two anions are bonded within 2.1 Å, or 2.3 with Cl. A metal's count of O leaves out an added O₂. Its bond to O is broken or made if it passes that length by 0.15 Å on both sides.", "film's_making": "The film is modelled by 8 cubic, periodic and stoichiometric cells of 180 atoms, with no surface and no hydrogen of their own. A learned potential cooled each from a melt, at 10 K/ps from 1,900 to 700 K, at no pressure. r²SCAN relaxed the cells to zero pressure, though a cube keeps a shear stress of about 1 GPa, and aged them: it put a vacancy (neutral, and +2) or a proton at each O, or a hydride beside each metal atom, relaxed, undid that and relaxed again, and kept any form that was over 0.04 eV lower with no O–O or metal–metal bond. A wider search can still find lower ones. A sputtered or ALD film isn't made so, and its structure may differ.", "known_errors": "At 14 sites of seven such defects in two compositions, r²SCAN's search was repeated with about twice the starts and paths. Two, of F and Cl in an O's place, found lower starts and hadn't ended. Of the others' 14 lowest barriers, eight stayed within 0.05 eV, and six fell, by 3 to 23%, so a lower hop is often missed. Converged again in cells four times as large, in r²SCAN at the lower cutoff, 13 barriers moved by 0.06 eV (root mean square; 4% of their mean), and one of them by about 20%. Another, which moves 26 atoms, didn't converge there. At the same structures, 94 r²SCAN barriers, none of them O₂'s, differed in VASP by 0.05 eV (root mean square; 4% of their mean), and the oxide ion's by 9%. Against the RPA at the same structures, 131 barriers of F, Cl, N₂ and the oxide ion differed by 8% in r²SCAN, 4% in HSE06, 5% in DD-PBE0 and 14% in HISS (root mean squares, over their mean of 1.3 eV). These defects' prefactors weren't tested, and nor was the harmonic approximation.", "lab_check": "We know of no measured barrier or rate that is surely this defect's, so these values are unchecked.", "cell": {"atoms": "In54 Ga18 O108", "side_Å": 13.35, "film's_density_g/cm³": 6.51}, "site": "cell 3, site 142 (InGa2), an O that was chosen at random, apart from its cell's others", "charges": [{"charge": "+1", "start": {"it_is": "a fluoride ion", "its_anions": [{"atom": "F", "its_metals_(and_how_many_O_each_has)": "Ga at 1.95 Å (3 O), Ga at 2.06 Å (4 O), In at 2.35 Å (5 O)", "Bader_charge_e": -0.8}]}, "search": "18 relaxations at neighbouring places, 11 NEBs and 10 saddles, some of which may be the same", "hops": [{"hop": "F moves to another place", "its_move_Å": 1.8, "its_metals": {"kept": "none", "lost": "InGa2", "gained": "Ga"}, "from_its_site_at_the_start_and_the_end_Å": [0.0, 1.8], "an_O_ends_within_1_Å_of_where_it_was": false, "saddles_on_the_way": 3, "film's_change": {"furthest_move": "F by 1.80 Å", "move_over_0.5_Å": "1 F, 6 O, 1 Ga and 1 In", "bonds_broken": "5 In–O and 1 Ga–O", "bonds_made": "3 In–O and 1 Ga–O"}, "saddle": {"its_unstable_mode_moves_most": "F", "its_anions": [{"atom": "F", "its_metals_(and_how_many_O_each_has)": "Ga at 2.03 Å (4 O)", "Bader_charge_e": -0.81}], "atoms_within_3.5_Å_of_the_moving_F_xyz": "F 0.00 0.00 0.00; Ga 1.23 1.52 -0.57; Ga 0.45 -1.60 1.67; O 0.67 2.19 1.25; Ga -1.15 2.27 1.03; O 0.99 -2.12 -1.56; O 2.82 0.66 -0.19; O 1.48 0.84 -2.41; Ga -0.70 -1.96 -2.12; O -1.31 -1.54 2.19; O -2.01 -2.16 -0.86; In -2.88 -0.75 0.89; O -2.07 1.08 2.06; O 1.01 -0.43 3.00; In -2.27 1.20 -2.04; O -2.13 2.56 -0.48; In 2.63 -0.86 -1.92; O -1.37 -0.47 -3.09", "imaginary_wavenumber_cm⁻¹": 148}, "end": {"it_is": "a fluoride ion", "its_anions": [{"atom": "F", "its_metals_(and_how_many_O_each_has)": "Ga at 1.88 Å (3 O)", "Bader_charge_e": -0.8}]}, "end_over_the_start_eV": {"r²SCAN": 1.38, "HSE06": 1.25, "DD-PBE0": 1.26, "HISS": 1.23}, "barrier_eV": {"r²SCAN": 1.54, "HSE06": 1.51, "DD-PBE0": 1.52, "HISS": 1.61, "HSE06, relaxed": 1.5}, "barrier's_range_across_methods": {"eV": 0.12, "percent_of_their_mean": 8}, "zero-point_change_eV": -0.02, "rates": {"100 °C": {"prefactor_THz": 120.0, "log10_of_the_rate_per_second": {"r²SCAN": -6.7, "HSE06": -6.3, "DD-PBE0": -6.4, "HISS": -7.7, "HSE06, relaxed": -6.1}, "range_in_decades": 1.6}, "250 °C": {"prefactor_THz": 120.0, "log10_of_the_rate_per_second": {"r²SCAN": -0.7, "HSE06": -0.5, "DD-PBE0": -0.6, "HISS": -1.5, "HSE06, relaxed": -0.3}, "range_in_decades": 1.1}, "400 °C": {"prefactor_THz": 120.0, "log10_of_the_rate_per_second": {"r²SCAN": 2.6, "HSE06": 2.8, "DD-PBE0": 2.7, "HISS": 2.0, "HSE06, relaxed": 2.9}, "range_in_decades": 0.9}}, "notes": ["At the end, relaxing in HSE06 led to another structure, with a move of 0.7 Å, so that has no value."]}], "barriers_of_the_other_hops_that_were_found,_in_r²SCAN_at_the_lower_cutoff_eV": [2.0, 2.02, 2.42, 3.28], "notes": ["r²SCAN's search also met a minimum 0.87 eV under the start, with the defect 2.9 Å away and 6 of the atoms moved by over 0.5 Å."]}], "note_on_the_runs": "A run of rough relaxations has up to four, with the time of all and the steps of the longest.", "run_times": ["rough r²SCAN relaxations of a search, in our DFT code, 5 runs (180 atoms): 589 to 1,156 s each on 4 vCPUs (AMD EPYC, Intel Xeon).", "rough r²SCAN bands, with their saddles and descents, in our DFT code, 11 runs (180 atoms): 676 to 5,826 s each on 4 vCPUs (AMD EPYC, AMD EPYC 9755, Intel Xeon).", "r²SCAN saddle search and single point, in our DFT code (180 atoms): 352 s on 8 vCPUs (AMD EPYC 9755).", "single points in HSE06, DD-PBE0, HISS, with the search for lower states, in our DFT code, 2 runs (180 atoms): 41 to 46 s each on one H100.", "HSE06 saddle search and single point, in our DFT code (180 atoms): 33 s on one H100.", "r²SCAN relaxation and single point, in our DFT code (180 atoms): 220 s on 8 vCPUs (AMD EPYC).", "HSE06 relaxation and single point, in our DFT code (180 atoms): 25 s on one H100.", "the whole cell's rough r²SCAN force constants, by finite differences, in our DFT code, 2 runs (180 atoms): 235 to 236 s each on one H100."]}